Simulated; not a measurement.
{"formula": "YGaTe3", "space_group": "Ama2", "property": "Raman spectrum", "method": {"name": "harmonic modes at Γ, from force constants by displacements in r²SCAN+rVV10, and Born charges and Raman tensors by perturbation theory in r²SCAN, with Placzek's formula for a powder's areas at 532 nm and 300 K, off resonance", "program": "The DFT code, with our own scripts for the modes, their symmetries and their areas", "known_error": "In our tests on 40 insulators, half of 110 measured Raman lines were met within 1.4%, and nine in ten within 7%; the line of largest area was the one that is measured strongest in 8 of 10 crystals (whose spectra we took from memory), and no efficiency was set against a measured one."}, "notes": ["Strongest means of largest area. Widths aren't calculated, and a narrow line may stand taller.", "Only a few kinds of bond are examined in naming a mode's motion, so it may also stretch others.", "Wavevectors q are in the reciprocal axes of the conventional cell. After ≡ comes the shortest equivalent one.", "The values leave out spin–orbit coupling.", "The remaining notes are on the crystal's structure and ground state.", "Without spin–orbit coupling, a narrow gap in r²SCAN+rVV10 of a compound of Sb, Te, Hg or Tl can be too wide as well as too narrow.", "With spin–orbit coupling a gap in r²SCAN+rVV10 is usually too narrow, so it needn't be nearer the real one than the gap without."], "caution": "Some of these results are doubtful; see the notes after them.", "values": {"lines_allowed_by_symmetry": 27, "strongest_line_cm-1": 119, "strongest_line_percent_of_area": 25, "strongest_line_efficiency_1e-9_per_cm_per_sr": 5300, "total_efficiency_1e-9_per_cm_per_sr": 21000, "lines": [{"frequency_cm-1": 24, "symmetry": "A2", "area_percent_of_strongest": null, "kinetic_energy_and_motion": "Te 72%, Y 23%"}, {"frequency_cm-1": 32, "symmetry": "B2", "area_percent_of_strongest": null, "kinetic_energy_and_motion": "Te 73%, Ga 19%"}, {"frequency_cm-1": 45, "symmetry": "A1", "area_percent_of_strongest": null, "kinetic_energy_and_motion": "Te 74%, Ga 22%"}, {"frequency_cm-1": 49, "symmetry": "B1", "area_percent_of_strongest": null, "kinetic_energy_and_motion": "Te 66%, Ga 23%"}, {"frequency_cm-1": 50, "symmetry": "A2", "area_percent_of_strongest": 47, "kinetic_energy_and_motion": "Te 62%, Ga 33%"}, {"frequency_cm-1": 52, "symmetry": "A1", "area_percent_of_strongest": 17, "kinetic_energy_and_motion": "Te 83%"}, {"frequency_cm-1": 55, "symmetry": "B2", "area_percent_of_strongest": 5, "kinetic_energy_and_motion": "Te 73%, Ga 16%"}, {"frequency_cm-1": 71, "symmetry": "B2", "area_percent_of_strongest": 5, "kinetic_energy_and_motion": "Te 87%"}, {"frequency_cm-1": 78, "symmetry": "A1", "area_percent_of_strongest": 78, "kinetic_energy_and_motion": "Te 62%, Y 34%"}, {"frequency_cm-1": 85, "symmetry": "B1", "area_percent_of_strongest": 27, "kinetic_energy_and_motion": "Te 98%"}, {"frequency_cm-1": 87, "symmetry": "A2", "area_percent_of_strongest": "<1", "kinetic_energy_and_motion": "Te 99%"}, {"frequency_cm-1": 105, "symmetry": "A1", "area_percent_of_strongest": 19, "kinetic_energy_and_motion": "Te 84%"}, {"frequency_cm-1": 119, "symmetry": "A1", "area_percent_of_strongest": 100, "kinetic_energy_and_motion": "Te 80%, Y 15%"}, {"frequency_cm-1": 122, "symmetry": "B2", "area_percent_of_strongest": 12, "kinetic_energy_and_motion": "Te 87%"}, {"frequency_cm-1": 132, "symmetry": "B2", "area_percent_of_strongest": 4, "kinetic_energy_and_motion": "Te 92%"}, {"frequency_cm-1": 138, "symmetry": "B1", "area_percent_of_strongest": 8, "kinetic_energy_and_motion": "Y 71%, Te 29%"}, {"frequency_cm-1": 139, "symmetry": "A2", "area_percent_of_strongest": "<1", "kinetic_energy_and_motion": "Y 71%, Te 29%"}, {"frequency_cm-1": 154, "symmetry": "B2", "area_percent_of_strongest": "<1", "kinetic_energy_and_motion": "Y 71%, Te 19%"}, {"frequency_cm-1": 160, "symmetry": "A1", "area_percent_of_strongest": 18, "kinetic_energy_and_motion": "Te 54%, Y 41%"}, {"frequency_cm-1": 167, "symmetry": "B1", "area_percent_of_strongest": 6, "kinetic_energy_and_motion": "Ga 64%, Te 36%; stretches Ga–Te"}, {"frequency_cm-1": 170, "symmetry": "A2", "area_percent_of_strongest": 16, "kinetic_energy_and_motion": "Ga 61%, Te 39%; stretches Ga–Te"}, {"frequency_cm-1": 174, "symmetry": "A1", "area_percent_of_strongest": 6, "kinetic_energy_and_motion": "Y 43%, Te 42%"}, {"frequency_cm-1": 175, "symmetry": "B2", "area_percent_of_strongest": "<1", "kinetic_energy_and_motion": "Te 42%, Y 36%, Ga 22%"}, {"frequency_cm-1": 202, "symmetry": "B2", "area_percent_of_strongest": 3, "kinetic_energy_and_motion": "Ga 40%, Te 34%, Y 26%; stretches Ga–Te"}, {"frequency_cm-1": 208, "symmetry": "A1", "area_percent_of_strongest": 7, "kinetic_energy_and_motion": "Ga 48%, Te 28%, Y 24%; stretches Ga–Te"}, {"frequency_cm-1": 220, "symmetry": "A1", "area_percent_of_strongest": 14, "kinetic_energy_and_motion": "Ga 73%, Te 23%; stretches Ga–Te"}, {"frequency_cm-1": 223, "symmetry": "B2", "area_percent_of_strongest": 2, "kinetic_energy_and_motion": "Ga 70%, Te 22%; stretches Ga–Te"}], "optical_modes_by_where_symmetry_allows_them": {"Raman": "5A2", "Raman and infrared": "9A1 + 4B1 + 9B2"}, "mean_electronic_permittivity": 7.88}, "structure": {"cell": {"a": 4.266, "b": 23.641, "c": 7.068}, "sites": [["Y", "4b", 0.25, 0.168, 0], ["Ga", "4b", 0.25, 0.3784, 0.0747], ["Te", "4b", 0.25, 0.0687, 0.7189], ["Te", "4b", 0.25, 0.2769, 0.2401], ["Te", "4b", 0.25, 0.3959, 0.7139]], "relaxed_in": "r²SCAN+rVV10", "starting_structure": "a guess, made by putting other elements into a known structure and scaling its cell"}, "ground_state": {"method": "r²SCAN+rVV10", "program": "dft", "energy_above_hull_meV_per_atom": 55, "magnetic_order": "none"}, "notes_on_the_results": {"notes": ["Its lines under 50 cm⁻¹ aren't counted among the strongest, in the shares or in the efficiencies. They lie close to the laser's own line, and their areas go nearly as the inverse square of an unsure frequency. As calculated, and in percent of the strongest line above 50 cm⁻¹, those areas are 4 at 24, 1 at 32, 63 at 45 and 15 at 49 cm⁻¹.", "The line at 78 cm⁻¹ is 78% as strong as the strongest, so the calculation's error could make them change places.", "In the vibration at 119 cm⁻¹, with the largest move of an atom taken as 0.1 Å, the first-order changes of length include +0.04 to +0.13 Å for Ga–Te (2.58 to 2.67 Å long, and changing most at 2.67) and −0.08 to +0.02 Å for Y–Te (3.02 to 3.10 Å long, and changing most at 3.10).", "For the three strongest lines above 50 cm⁻¹, the sites with at least 15% of the kinetic energy are: Te2 (37%), Te3 (22%), Te1 (21%) and Y (15%) in the A1 line at 119 cm⁻¹; Te1 (49%) and Y (34%) in the A1 line at 78 cm⁻¹; Te1 (52%) and Ga (33%) in the A2 line at 50 cm⁻¹. An element's sites are numbered in the structure's order.", "With a least direct gap of only 0.77 eV in r²SCAN+rVV10, the Raman strengths are rough, and in our test a gap of 1.2 eV gave ZnO the wrong strongest line. They grow fast as a gap narrows, so any error in the gap shows in them, and a laser of 2.33 eV that is near the real gap, or above it, gives other strengths, by resonance.", "Polar modes are given at their transverse frequencies, with only the Raman area that is scattered within about 15 cm⁻¹ of those. Their longitudinal and oblique waves scatter at other frequencies, up to 234 cm⁻¹, and are left out of the lines, the total and the shares.", "Its harmonic spectrum, by frozen waves, has a mode of 10i cm⁻¹ at the zone-boundary point q = (0, 0, 1) ≡ (0, 1, 0), so the crystal may distort at 0 K, and all of this is for the undistorted structure."]}, "run_times": {"this_property": ["r²SCAN+rVV10 finite-difference Γ-point phonons with their ground state (10 atoms, 112 k-points): 3.3 min on 16 vCPUs (Intel Xeon).", "r²SCAN DFPT permittivity and Born charges with their ground state (10 atoms, 112 k-points, further k-points of its own for the field's response): 2.0 min on 16 vCPUs (Intel Xeon).", "r²SCAN DFPT Raman tensors and χ⁽²⁾ with their ground state (10 atoms, 32 k-points, 256-point k-mesh for the density and further k-points of its own for the field's response): 19 min on 16 vCPUs (Intel Xeon).", "Together these used 6.4 vCPU-hours."]}}